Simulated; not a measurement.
{"series": "Core-level shifts of the host's atoms around a guest on a site of Zr next to Ti on a site of Zr in monoclinic ZrO₂", "what_changes": "the guest and the charge, and with them at times the shape or the kind of site", "about": "These values are gathered from the members' own records, and the series may have further members that aren't given here. A pair of members is compared in the methods that have both. The methods disagree on it if two put it in opposite orders, each by more than any stated margin, and it's otherwise too close to tell if one is within that margin. Signs are counted likewise. A percentage is null where the mean size is within the margin. Agreement between methods doesn't show that they're right.", "quantities": [{"quantity": "the O 1s shift of any O that is bonded to H, or else of the defect's own O, or else of the one whose bonds it changes most, or if our count of bonds finds none, of the one within 5.5 Å that has the largest initial-state shift, against its own site in the perfect crystal (or, if it's on none, the mean of the sites), in eV", "methods_and_checks": ["Each is a ΔSCF shift in VASP, with a whole core hole, on r²SCAN's structure in a cell of 144 sites, and is positive for a higher binding energy. A small v is a vacancy. This method missed its lab check: r²SCAN's shifts of hosts' atoms were a mean 56% off those measured for the same bonds at surfaces, at interfaces and in films, mostly too large at charged defects and too small at neutral ones, and its shifts of guests were 89% off. That of Si–H in silicon had the wrong sign, and no metal's line was checked."], "members": [{"member": "Ca_Zr–Ti_Zr(-2)", "note": "The O is on or near a site of its own, 1.8 Å from the nearest part of the defect, and has 1 Ti at 1.79 Å, 1 Zr at 2.16 Å and 1 Ca at 2.31 Å.", "r²SCAN": -0.4, "HSE06": -0.4, "PBEsol": -0.41}, {"member": "Ga_Zr–Ti_Zr(-1)", "note": "The O is on or near a site of its own, 2.0 Å from the nearest part of the defect, and has 1 Ti at 1.99 Å, 2 Zr at 2.15 to 2.21 Å and 1 Ga at 2.47 Å.", "r²SCAN": -0.58, "HSE06": -0.61, "PBEsol": -0.57}, {"member": "Ge_Zr–Ti_Zr(-2)", "note": "The O is on or near a site of its own, 1.9 Å from the nearest part of the defect, and has 1 Ti at 1.85 Å, 1 Ge at 2.02 Å and 1 Zr at 2.18 Å.", "r²SCAN": -0.35, "HSE06": -0.37, "PBEsol": -0.34}, {"member": "Ge_Zr–Ti_Zr(0)", "note": "The O is on or near a site of its own, 1.9 Å from the nearest part of the defect, and has 1 Ge at 1.89 Å and 2 Zr at 2.20 to 2.23 Å.", "r²SCAN": -0.09, "HSE06": -0.13, "PBEsol": -0.11}, {"member": "Hf_Zr–Ti_Zr(0)", "note": "The O is on or near a site of its own, 2.2 Å from the nearest part of the defect, and has 2 Zr at 2.13 Å, 1 Hf at 2.20 Å and 1 Ti at 2.34 Å. Another O's initial-state shift in r²SCAN is the other way, +0.37 eV against this one's -0.15.", "r²SCAN": -0.22, "HSE06": -0.23, "PBEsol": -0.21}, {"member": "La_Zr–Ti_Zr(-1)", "note": "The O is on or near a site of its own, 1.8 Å from the nearest part of the defect, and has 1 Ti at 1.81 Å, 1 Zr at 2.16 Å and 1 La at 2.35 Å.", "r²SCAN": -0.12, "HSE06": -0.11, "PBEsol": -0.13}, {"member": "Mg_Zr–Ti_Zr(-2)", "note": "The O is on or near a site of its own, 1.8 Å from the nearest part of the defect, and has 1 Ti at 1.80 Å, 1 Mg at 2.10 Å and 1 Zr at 2.17 Å.", "r²SCAN": -0.38, "HSE06": -0.39, "PBEsol": -0.39}, {"member": "Mg_Zr–Ti_Zr(0)", "note": "The O is on or near a site of its own, 2.0 Å from the nearest part of the defect, and has 1 O at 1.50 Å, 1 Mg at 2.04 Å and 1 Zr at 2.22 Å. With the hole the lowest empty level lies only 0.19 eV in PBEsol above the highest filled one, at this k-point, and the far atoms feel only part of the charge that they do of a hole in the perfect crystal (73% in PBEsol). So some charge may have fallen towards that hole, or another final state may lie close by, and this shift is less sure.", "r²SCAN": 2.23, "HSE06": 2.37, "PBEsol": 2.07}, {"member": "Sc_Zr–Ti_Zr(-1)", "note": "The O is on or near a site of its own, 1.8 Å from the nearest part of the defect, and has 1 Ti at 1.83 Å, 1 Sc at 2.16 Å and 1 Zr at 2.19 Å.", "r²SCAN": -0.15, "HSE06": -0.14, "PBEsol": -0.16}, {"member": "Si_Zr–Ti_Zr(0)", "note": "The O is on or near a site of its own, 1.7 Å from the nearest part of the defect, and has 1 Si at 1.66 Å, 1 Zr at 2.20 Å and 1 Ti at 2.25 Å. Another O's initial-state shift in r²SCAN is the other way, -0.62 eV against this one's +0.50.", "r²SCAN": 0.77, "HSE06": 0.79, "PBEsol": 0.7}, {"member": "Sr_Zr–Ti_Zr(-2)", "note": "The O is on or near a site of its own, 1.8 Å from the nearest part of the defect, and has 1 Ti at 1.78 Å, 1 Zr at 2.15 Å and 1 Sr at 2.38 Å.", "r²SCAN": -0.39, "HSE06": -0.4, "PBEsol": -0.4}], "agreement": {"margin": 0.1, "all methods": {"on_each_member's_sign": {"agree": 10, "disagree": 0, "too_close_to_tell": 1}, "on_each_pair's_order": {"agree": 43, "disagree": 0, "too_close_to_tell": 12}}, "HSE06 against r²SCAN": {"on_each_member's_sign": {"agree": 10, "disagree": 0, "too_close_to_tell": 1}, "on_each_pair's_order": {"agree": 43, "disagree": 0, "too_close_to_tell": 12}, "mean_difference": 0.00545, "mean_absolute_difference_as_percent_of_the_mean_size": 5.3, "mean_absolute_difference_in_changes_between_members_as_percent_of_their_mean_size": 6.1}, "PBEsol against r²SCAN": {"on_each_member's_sign": {"agree": 10, "disagree": 0, "too_close_to_tell": 1}, "on_each_pair's_order": {"agree": 43, "disagree": 0, "too_close_to_tell": 12}, "mean_difference": -0.0245, "mean_absolute_difference_as_percent_of_the_mean_size": 5.8, "mean_absolute_difference_in_changes_between_members_as_percent_of_their_mean_size": 6.2}}}]}